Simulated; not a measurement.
{"formula": "LaPd2PtGe", "space_group": "I4mm", "property": "Bader charges", "method": {"name": "r²SCAN, with Bader's analysis of the density", "program": "our DFT code", "known_error": "In our tests on over 100 crystals, our DFT code's and VASP's mean charges of an element differed by 0.01 e in the median, and by about 0.3 e at most, in perchlorates, where our DFT code's match a calculation with all the electrons."}, "notes": ["A Bader charge is not an oxidation state: in a salt it's usually smaller, and in an alloy it also counts how the atoms share the space.", "Our own script averages the atoms' charges, and gives any maximum of the density on a bond between two like atoms of a non-metal or metalloid to those atoms.", "Electrons between the atoms, as in an electride, count as an atom's unless the density has a maximum there.", "The values leave out spin–orbit coupling."], "values": {"mean_charges_e": {"La": 1.66, "Pd": -0.41, "Pt": -1.06, "Ge": 0.21}, "mean_basin_volumes_Å3": {"La": 20.6, "Pd": 18.9, "Pt": 22.7, "Ge": 15.6}}, "structure": {"cell": {"a": 4.142, "c": 11.253}, "sites": [["La", "2a", 0, 0, 0], ["Pd", "4b", 0, 0.5, 0.2446], ["Pt", "2a", 0, 0, 0.5795], ["Ge", "2a", 0, 0, 0.364]], "relaxed_in": "r²SCAN", "starting_structure": "a guess, made by putting other elements into another crystal's structure, and relaxing or resizing it with learned potentials"}, "ground_state": {"method": "r²SCAN", "program": "our DFT code", "energy_above_hull_meV_per_atom": 0, "magnetic_order": "none"}, "run_times": {"this_property": ["Our DFT code, r²SCAN single point with Bader charges (5 atoms, 864 k-points): 21 s on 4 vCPUs (AMD EPYC)."]}}